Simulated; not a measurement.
{"formula": "HgB12H12", "space_group": "C2/c", "property": "band gap", "method": {"name": "HSE06, without phonons or spin–orbit coupling, but for the values that name the coupling", "program": "dft", "known_error": "In our tests on 150 semiconductors to which it gave 1 to 4 eV, HSE06 missed the measured gap by 0.3 eV on average, and was up to about 1 eV too narrow in ionic ones."}, "notes": ["The change that spin–orbit coupling makes to the gap is from HSE06 made self-consistent with it."], "caution": "The crystal's structure or ground state is in some doubt; see the notes after the results.", "structure": {"cell": {"a": 6.583, "b": 12.75, "c": 11.875, "beta": 99.55}, "sites": [["Hg", "4e", 0, 0.1376, 0.25], ["B", "8f", -0.0005, 0.1594, 0.8935], ["B", "8f", 0.0713, 0.0479, 0.8207], ["B", "8f", 0.073, 0.2727, 0.8213], ["B", "8f", 0.1841, 0.2273, 0.7052], ["B", "8f", 0.1914, 0.0898, 0.7036], ["B", "8f", 0.2355, 0.159, 0.8358], ["H", "8f", -0.0008, 0.1596, -0.0066], ["H", "8f", 0.1021, 0.3412, 0.1035], ["H", "8f", 0.1217, 0.3519, 0.8716], ["H", "8f", 0.1318, 0.0265, 0.3821], ["H", "8f", 0.1775, 0.4598, 0.329], ["H", "8f", 0.1873, 0.2292, 0.3462]], "relaxed_in": "r²SCAN", "starting_structure": "a guess, made by putting other elements into another crystal's structure, and relaxing or resizing it with learned potentials"}, "values": {"band_gap_eV": 3.56, "gap_type": "direct", "valence_top_at": "Γ", "conduction_bottom_at": "Γ", "least_direct_gap_eV": 3.56, "band_gap_with_spin_orbit_eV": 3.56, "least_direct_gap_with_spin_orbit_eV": 3.56}, "ground_state": {"method": "r²SCAN", "program": "dft", "energy_above_hull_meV_per_atom": 7, "band_gap_eV": 2.69, "band_gap_with_spin_orbit_eV": 2.68, "magnetic_order": "none"}, "notes_on_the_results": {"notes": ["The remaining notes are on the crystal's structure and ground state.", "The crystal's relaxation moved far from the starting structure.", "Another structure of this formula, one built by analogy with a form of CaB₁₂H₁₂, in space group P-1, lies 5 meV per atom below the crystal."]}, "run_times": {"this_property": ["HSE06 single point with band energies (50 atoms, 24 k-points, bands at 3 k-points): 31 s on 32 vCPUs (Intel Xeon).", "HSE06 single point (50 atoms, 12 k-points): 26 s on 16 vCPUs (Intel Xeon).", "HSE06+SOC single point (50 atoms, 12 k-points): 2.3 min on 16 vCPUs (Intel Xeon).", "Together these used 60 vCPU-minutes."]}}